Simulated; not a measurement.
{"subject": "Diffusion of the Si interstitial along the coincidence interface of tetragonal MoSi2(110) with Ta-terminated WC-type TaN(0001)", "series": ["Interstitials diffusing along the coincidence interface of tetragonal MoSi2(110) with Ta-terminated WC-type TaN(0001), in which the moving element changes", "Diffusion of the Si interstitial along interfaces of MoSi2 (C11b), in which the liner or cap changes"], "method": "Plane-wave PAW r²SCAN, at a cutoff of 510 eV, with no spin–orbit coupling, zero-point energy, tunnelling or entropy. The periodic cell has 135 sites and one defect, 9.0 Å from its images. Its size is fixed, as are the atoms at its second interface, 13.6 Å away through the MoSi2 and 11.1 Å on the other side. The perfect crystal's cell has 81 sites, and meshes that are about as dense. The perfect crystal's lowest form was also relaxed in r²SCAN in a cell of 432 sites. That changes its lowest energy by -0.67 eV in r²SCAN, -0.54 eV in PBEsol and -0.50 eV in RPBE, and the segregation energies count from there. The perfect crystal's barriers are still the smaller cell's. A learned potential proposed the defect's forms and the hops between them, some of several atoms at once, from 4.5 Å into the MoSi2, where heights are negative, to 1.0 Å beyond the interface. An optimiser of ours then relaxed on r²SCAN's forces the forms that might be lowest, and the forms and saddles of the lowest routes, aiming at 0.03 eV/Å, on 6 k-points and with a Gaussian smearing of 0.25 eV. Those runs had no spin. Hops in which atoms pass from site to site in a ring round the cell, or that take an antisite about half its width from the rest of the defect, were left out. Each relaxed hop was traced from end to end, in steps that move no atom by more than about 1 Å, so a short one may have no points but its ends and its top. No frequencies were calculated. Each energy is a single point on 34 k-points, with a search for lower electronic states, extrapolated from a smearing of 0.15 eV. There the program solves a few k-points and interpolates to the rest, and the search's trials take a coarser mesh. The other methods are such single points on r²SCAN's deciding structures, on 34 k-points, scaled to their own volume of MoSi2: PBEsol (480 eV, lengths × 0.9978) and RPBE (480 eV, lengths × 1.0101). Lengths, charges and moments are r²SCAN's. A route is a chain of hops that carries the defect on without end, at least partly along the named direction, and its migration barrier is its highest point over that defect's lowest form. Forms with Si on the other element's site, beside an extra atom of that, were sought too, and a barrier counts from one if it's lowest. Hops to them weren't sought systematically, though any that turned up count, and that atom wasn't followed away. The clean interface has the crystal's composition, and a strongly bound defect may mean that a real one doesn't. Each migration barrier counts from the lowest state in its own cell, so where the interface binds the mover it can have a higher one than the crystal and still carry more.", "known_errors": "In random cases without a gap, a second search, twice as hard and on another potential, changed the easiest direction's value by 0.03 eV on average (2% of the mean value), and by over 0.1 eV in 4 of 32, and the other direction's by 0.02 eV on average (1% of the mean value), and by over 0.1 eV in 3 of 32. In tests, mostly of metals' grain boundaries, a new search in a cell of about twice the area changed the easiest direction's value by 0.15 eV on average (8% of the mean value), and by over 0.1 eV in 7 of 12, and the other direction's by 0.13 eV on average (6% of the mean value), and by over 0.1 eV in 3 of 11. One ordered boundary or interface at 0 K isn't a real one, which is more disordered and has many routes. In MoSi2 and WSi2 a defect's energy can converge slowly with the cell's size. So a weak binding's sign may differ at a lower coverage. ", "lab_check": "This sort missed its lab check, of activation energies along wires' interfaces. Differences between liners or caps were off by 0.39 eV, or 128% of their measured size. Real liners and caps are often amorphous, and ours are crystals.", "clean_interface": {"method": "r²SCAN", "surface_cells_of_wire_and_partner": [4, 9], "angle_between_their_shortest_lattice_vectors_deg": 0.1, "wire_strain_percent": 0, "partner_principal_strains_percent": [2.8, 2.5], "wire_thickness_A": 13.6, "partner_thickness_A": 11.0, "wire_atoms_in_a_full_layer": 12, "wire_atoms_added_at_the_interface": 0, "wires_outer_layers": [{"atoms": 12, "spacing_from_the_partners_first_layer_A": 2.36}], "pairs_across_the_interface": {"Mo-N": {"shortest_A": 3.85}, "Mo-Ta": {"shortest_A": 2.56, "within_3.89_A": {"pairs_per_nm2": 24.0, "mean_A": 3.26}}, "Si-N": {"shortest_A": 3.72}, "Si-Ta": {"shortest_A": 2.53, "within_3.37_A": {"pairs_per_nm2": 25.4, "mean_A": 2.82}}}, "work_of_separation_J_m2": 4.58, "work_of_parting_one_layer_within_the_wire_J_m2": 3.77, "found_by": "learned potentials' searches over translations and the number of the wire's formula units, with the lowest forms relaxed in r²SCAN. The orientation and termination were chosen, and the interface was kept sharp."}, "in_the_perfect_crystal": [{"defect": "the Si interstitial", "searched": {"PET-MAD": {"starts": 91, "forms": 2, "paths": 93}, "r²SCAN": {"forms": 1, "paths": 1, "further_tops_looked_at": 4}}, "forms": [{"form": "A", "atoms_between_sites": ["Si"], "Si_atom_farthest_off_a_site": {"neighbours_A": {"Si": [2.18, 2.18, 2.18, 2.18], "Mo": [2.52, 2.53, 2.53, 2.53]}, "next_atom_beyond_those_A": 3.62, "Voronoi_volume_A3": 10.6, "from_the_nearest_Si_site_A": 1.73}, "host_atoms_well_off_their_sites": 1, "over_the_lowest_form_eV": {"r²SCAN": 0.0}}], "main_hops": [{"hop": 1, "between_forms": ["A", "A"], "atoms_that_move_A": [["Si", 1.35], ["Si", 1.35]], "Si_at_the_top": {"neighbours_A": {"Si": [2.23, 2.23, 2.25, 2.33], "Mo": [2.41, 2.41, 2.52]}, "next_atom_beyond_those_A": 3.04, "Voronoi_volume_A3": 11.7}, "top_over_its_two_ends_eV": {"r²SCAN": [0.42, 0.42]}, "top_over_the_lowest_form_eV": {"r²SCAN": 0.42}}], "lowest_route_in_any_direction": {"hops_in_a_repeat": 1, "repeat_A": 3.2, "highest_hop": 1, "migration_barrier_eV": {"r²SCAN": 0.42, "PBEsol": 0.41, "RPBE": 0.38}}}], "at_the_interface": [{"defect": "the Si interstitial", "searched": {"PET-MAD": {"starts": 380, "forms": 50, "paths": 1199}, "r²SCAN": {"forms": 15, "paths": 8, "further_tops_looked_at": 35}}, "forms": [{"form": "A", "atoms_between_sites": ["Si", "Si"], "Si_atom_farthest_off_a_site": {"height_A": -0.14, "neighbours_A": {"Si": [2.19, 2.2], "Ta": [2.32, 2.36, 2.6], "Mo": [2.53, 2.58]}, "next_atom_beyond_those_A": 3.13, "Voronoi_volume_A3": 12.3, "from_the_nearest_Si_site_A": 1.44}, "host_atoms_well_off_their_sites": 1, "over_the_lowest_form_eV": {"r²SCAN": 0.0}}, {"form": "B", "atoms_between_sites": ["Si"], "Si_atom_farthest_off_a_site": {"height_A": -0.18, "neighbours_A": {"Si": [2.18, 2.2], "Ta": [2.35, 2.39, 2.55], "Mo": [2.51, 2.55]}, "next_atom_beyond_those_A": 3.23, "Voronoi_volume_A3": 12.4, "from_the_nearest_Si_site_A": 1.64}, "host_atoms_well_off_their_sites": 1, "over_the_lowest_form_eV": {"r²SCAN": 0.11}}, {"form": "C", "atoms_between_sites": ["Si", "Si"], "Si_atom_farthest_off_a_site": {"height_A": -1.88, "neighbours_A": {"Si": [2.3, 2.31, 2.31, 2.33], "Mo": [2.41, 2.52, 2.55]}, "next_atom_beyond_those_A": 3.04, "Voronoi_volume_A3": 12.5, "from_the_nearest_Si_site_A": 1.33, "Bader_charge_e": -0.11}, "host_atoms_well_off_their_sites": 2, "over_the_lowest_form_eV": {"r²SCAN": 0.21}}, {"form": "D", "atoms_between_sites": ["Si", "Si"], "Si_atom_farthest_off_a_site": {"height_A": -1.81, "neighbours_A": {"Si": [2.24, 2.3, 2.33, 2.43, 2.86], "Mo": [2.39, 2.44, 2.51]}, "next_atom_beyond_those_A": 3.3, "Voronoi_volume_A3": 12.3, "from_the_nearest_Si_site_A": 1.17}, "host_atoms_well_off_their_sites": 2, "over_the_lowest_form_eV": {"r²SCAN": 0.27}}, {"form": "E", "atoms_between_sites": ["Mo", "Si", "Si", "Si", "Si", "Si"], "Si_atom_farthest_off_a_site": {"height_A": -0.77, "neighbours_A": {"Si": [2.31, 2.47, 2.51, 2.56, 2.69], "Mo": [2.46], "Ta": [2.49, 2.73, 2.74]}, "next_atom_beyond_those_A": 3.46, "Voronoi_volume_A3": 13.1, "from_the_nearest_Si_site_A": 1.56, "Bader_charge_e": -0.74}, "host_atoms_well_off_their_sites": 6, "over_the_lowest_form_eV": {"r²SCAN": 0.38}}, {"form": "F", "atoms_between_sites": ["Si", "Si", "Si", "Si", "Si"], "Si_atom_farthest_off_a_site": {"height_A": -1.89, "neighbours_A": {"Si": [2.27, 2.34, 2.36, 2.4, 2.72], "Mo": [2.44, 2.53, 2.69, 2.8]}, "next_atom_beyond_those_A": 3.47, "Voronoi_volume_A3": 12.9, "from_the_nearest_Si_site_A": 1.45, "Bader_charge_e": -0.14}, "host_atoms_well_off_their_sites": 5, "over_the_lowest_form_eV": {"r²SCAN": 0.5}}, {"form": "G", "atoms_between_sites": ["Mo", "Si", "Si", "Si", "Si", "Si"], "Si_atom_farthest_off_a_site": {"height_A": -1.1, "neighbours_A": {"Si": [2.37, 2.42, 2.46, 2.49, 2.69], "Mo": [2.48, 2.71], "Ta": [2.75, 2.93, 2.97]}, "next_atom_beyond_those_A": 3.31, "Voronoi_volume_A3": 13.4, "from_the_nearest_Si_site_A": 1.55, "Bader_charge_e": -0.43}, "host_atoms_well_off_their_sites": 6, "over_the_lowest_form_eV": {"r²SCAN": 0.53}}, {"form": "H", "atoms_between_sites": ["Mo", "Si", "Si", "Si", "Si", "Si"], "Si_atom_farthest_off_a_site": {"height_A": -1.05, "neighbours_A": {"Si": [2.37, 2.43, 2.47, 2.51, 2.71], "Mo": [2.46, 2.77], "Ta": [2.68, 2.95, 2.97]}, "next_atom_beyond_those_A": 3.32, "Voronoi_volume_A3": 13.4, "from_the_nearest_Si_site_A": 1.48, "Bader_charge_e": -0.46}, "host_atoms_well_off_their_sites": 6, "over_the_lowest_form_eV": {"r²SCAN": 0.59}}], "main_hops": [{"hop": 1, "between_forms": ["A", "C"], "atoms_that_move_A": [["Si", 1.85], ["Si", 1.76], ["Si", 1.37]], "Si_at_the_top": {"height_A": -0.65, "neighbours_A": {"Si": [2.21, 2.21], "Mo": [2.38, 2.45], "Ta": [2.42, 2.68]}, "next_atom_beyond_those_A": 2.89, "Voronoi_volume_A3": 13.2}, "top_over_its_two_ends_eV": {"r²SCAN": [0.95, 0.73]}, "top_over_the_lowest_form_eV": {"r²SCAN": 0.95}}, {"hop": 2, "between_forms": ["C", "A"], "atoms_that_move_A": [["Si", 3.04], ["Si", 1.52], ["Si", 1.15]], "Si_at_the_top": {"height_A": -1.69, "neighbours_A": {"Si": [2.18, 2.27, 2.39, 2.73, 2.76], "Mo": [2.42, 2.53, 2.63]}, "next_atom_beyond_those_A": 3.05, "Voronoi_volume_A3": 12.9}, "top_over_its_two_ends_eV": {"r²SCAN": [0.79, 1.0]}, "top_over_the_lowest_form_eV": {"r²SCAN": 1.0}}], "lowest_route_along_[-111]": {"hops_in_a_repeat": 2, "repeat_A": {"[-111]": 4.54, "the normal to [-111]": 7.84}, "highest_hop": 2, "migration_barrier_eV": {"r²SCAN": 1.0, "PBEsol": 0.95, "RPBE": 0.89}}, "lowest_route_along_the_normal_to_[-111]": {"hops_in_a_repeat": 2, "repeat_A": {"[-111]": 4.54, "the normal to [-111]": 7.84}, "highest_hop": 2, "migration_barrier_eV": {"r²SCAN": 1.0, "PBEsol": 0.95, "RPBE": 0.89}}}], "result": {"in the perfect crystal": {"migration_barrier_eV": {"r²SCAN": 0.42, "PBEsol": 0.41, "RPBE": 0.38}}, "along [-111]": {"migration_barrier_eV": {"r²SCAN": 1.0, "PBEsol": 0.95, "RPBE": 0.89}}, "along the normal to [-111]": {"migration_barrier_eV": {"r²SCAN": 1.0, "PBEsol": 0.95, "RPBE": 0.89}}, "segregation_energy_eV_negative_if_bound": {"r²SCAN": -1.94, "PBEsol": -1.97, "RPBE": -1.9}, "easiest_top_over_the_lowest_state_in_the_perfect_crystal_eV": {"r²SCAN": -0.94, "PBEsol": -1.03, "RPBE": -1.01}, "easiest_direction_less_the_perfect_crystal_eV": {"r²SCAN": 0.58, "PBEsol": 0.53, "RPBE": 0.51}, "agreement": "The methods agree on the sign. In r²SCAN, PBEsol and RPBE the migration barrier is higher along the interface. They span 0.07 eV, or 12% of the largest.", "with_the_segregation_energy_counted": {"about": "That difference plus the segregation energy is the change in the activation energy of the flux that this defect carries, while it's dilute and in equilibrium with the perfect crystal. A strongly bound one soon fills its sites, and then gains less. Another defect may carry more.", "easiest_direction_less_the_perfect_crystal_eV": {"r²SCAN": -1.36, "PBEsol": -1.44, "RPBE": -1.39}, "agreement": "The methods agree on the sign. In r²SCAN, PBEsol and RPBE that flux has a lower activation energy along the interface. They span 0.08 eV, or 6% of the largest."}, "log10_rates": {"about": "The common logarithm of (kT/h) exp(−E/kT), per second, with that migration barrier as E. The prefactor is assumed, and entropies and correlation are left out, so it may be off by a few powers of ten. It's for a defect that is already there.", "at_100_C": {"easiest direction": {"r²SCAN": -0.6, "PBEsol": 0.1, "RPBE": 0.9, "spread": 1.5}, "perfect crystal": {"r²SCAN": 7.2, "PBEsol": 7.4, "RPBE": 7.8, "spread": 0.6}}, "at_400_C": {"easiest direction": {"r²SCAN": 5.7, "PBEsol": 6.0, "RPBE": 6.5, "spread": 0.8}, "perfect crystal": {"r²SCAN": 10.0, "PBEsol": 10.1, "RPBE": 10.3, "spread": 0.3}}}}, "structures": {"of": "the Si interstitial, at the interface, relaxed in r²SCAN", "cell_A": [[9.0347, 0.0, 0.0], [4.4959, 7.8367, 0.0], [-0.1181, 0.2051, 24.6637]], "interface_at_z_A": 12.33, "symbols": "Mo Mo Mo Mo N N N N N N N N N Ta Ta Ta Ta Ta Ta Ta Ta Ta Si Si Si Si Si Si Si Si Mo Mo Mo Mo Mo Mo Mo Mo Mo Mo Mo Mo Mo Mo Mo Mo Mo Mo Mo Mo Ta Ta Ta Ta Ta Ta Ta Ta Ta N N N N N N N N N Ta Ta Ta Ta Ta Ta Ta Ta Ta N N N N N N N N N Ta Ta Ta Ta Ta Ta Ta Ta Ta Si Si Si Si Si Si Si Si Si Si Si Si Si Si Si Si Si Si Si Si Si Si Si Si Si Si Si Si Si Si Si Si Si Si Si Si Si Si Si Si Si", "lowest_form_A": [[8.52, 0.36, 24.51], [4.01, 0.33, 24.52], [10.94, 4.19, 24.5], [6.29, 4.3, 24.5], [7.55, 7.9, 20.69], [6.04, 5.26, 20.69], [4.55, 2.67, 20.67], [4.52, 7.89, 20.7], [3.02, 5.26, 20.65], [1.53, 2.68, 20.65], [10.58, 7.89, 20.66], [9.0, 5.3, 20.58], [7.56, 2.65, 20.66], [9.07, 7.04, 22.06], [7.54, 4.37, 22.05], [6.1, 1.79, 22.21], [6.05, 6.99, 22.22], [4.49, 4.33, 22.14], [3.07, 1.87, 22.11], [12.07, 6.96, 22.11], [10.45, 4.49, 22.0], [9.12, 1.79, 22.11], [1.76, 1.58, 24.41], [8.51, 3.01, 24.38], [6.4, 1.42, 0.06], [4.11, 2.88, 24.4], [4.08, 5.66, 24.41], [10.72, 6.9, 24.38], [8.62, 5.54, 24.27], [6.46, 6.65, 0.06], [5.3, 6.01, 2.09], [9.84, 6.0, 2.04], [3.07, 2.08, 2.06], [7.59, 2.11, 2.07], [6.48, 4.05, 4.31], [10.99, 4.05, 4.3], [4.23, 0.12, 4.33], [8.74, 0.13, 4.31], [7.63, 2.09, 6.56], [3.12, 2.08, 6.56], [9.88, 6.0, 6.54], [5.37, 6.0, 6.57], [8.79, 0.12, 8.78], [4.28, 0.13, 8.82], [11.05, 4.04, 8.78], [6.52, 4.04, 8.82], [5.33, 6.02, 11.09], [9.91, 6.0, 10.99], [3.32, 2.17, 11.05], [7.72, 2.02, 11.07], [9.04, 6.88, 13.57], [6.96, 4.28, 13.48], [5.82, 1.73, 13.49], [5.95, 7.0, 13.63], [4.35, 4.37, 13.49], [2.91, 1.63, 13.59], [12.06, 7.09, 13.4], [10.79, 4.35, 13.53], [8.93, 1.88, 13.64], [7.47, 7.83, 15.04], [5.94, 5.31, 15.06], [4.43, 2.62, 14.99], [4.46, 7.91, 15.01], [3.01, 5.3, 15.03], [1.48, 2.65, 15.01], [10.48, 7.89, 14.96], [9.05, 5.32, 15.04], [7.43, 2.65, 15.0], [9.01, 7.01, 16.4], [7.5, 4.41, 16.37], [5.99, 1.79, 16.39], [5.98, 7.01, 16.44], [4.48, 4.4, 16.4], [2.98, 1.78, 16.42], [12.02, 7.02, 16.38], [10.51, 4.42, 16.38], [9.01, 1.8, 16.42], [7.5, 7.88, 17.85], [6.0, 5.28, 17.84], [4.51, 2.66, 17.84], [4.49, 7.89, 17.84], [3.0, 5.28, 17.82], [1.49, 2.66, 17.83], [10.52, 7.89, 17.82], [9.02, 5.27, 17.81], [7.51, 2.66, 17.83], [9.02, 7.02, 19.24], [7.52, 4.41, 19.23], [6.04, 1.79, 19.27], [6.02, 7.02, 19.29], [4.52, 4.41, 19.26], [3.02, 1.79, 19.27], [12.04, 7.02, 19.25], [10.53, 4.41, 19.22], [9.05, 1.79, 19.26], [7.59, 7.32, 2.12], [0.8, 0.79, 2.05], [12.08, 7.32, 2.06], [5.3, 0.76, 2.12], [5.32, 3.41, 2.06], [3.06, 4.7, 2.03], [9.86, 3.4, 2.01], [7.58, 4.7, 2.04], [8.75, 5.35, 4.3], [6.45, 6.65, 4.33], [4.22, 5.36, 4.33], [10.97, 6.64, 4.3], [6.5, 1.44, 4.32], [4.2, 2.73, 4.3], [1.98, 1.45, 4.3], [8.73, 2.74, 4.32], [9.91, 3.39, 6.56], [7.61, 4.69, 6.56], [5.38, 3.4, 6.56], [3.1, 4.69, 6.54], [12.16, 7.32, 6.57], [5.36, 0.77, 6.59], [7.64, 7.32, 6.59], [0.86, 0.77, 6.54], [2.06, 1.4, 8.83], [8.74, 2.72, 8.76], [6.53, 1.42, 8.85], [4.29, 2.74, 8.82], [4.26, 5.35, 8.83], [11.01, 6.63, 8.76], [8.81, 5.35, 8.76], [6.48, 6.68, 8.84], [7.62, 7.46, 11.4], [0.86, 0.66, 11.49], [12.14, 7.29, 10.83], [5.46, 0.64, 11.17], [5.52, 3.41, 11.22], [3.08, 4.77, 11.17], [10.13, 2.95, 10.74], [7.5, 5.07, 10.84], [8.88, 4.03, 12.19]], "top_of_the_easiest_route_A": [[8.52, 0.36, 24.51], [4.01, 0.33, 24.52], [10.94, 4.19, 24.5], [6.29, 4.3, 24.5], [7.55, 7.9, 20.69], [6.04, 5.26, 20.69], [4.55, 2.67, 20.67], [4.52, 7.89, 20.7], [3.02, 5.26, 20.65], [1.53, 2.68, 20.65], [10.58, 7.89, 20.66], [9.0, 5.3, 20.58], [7.56, 2.65, 20.66], [9.07, 7.04, 22.06], [7.54, 4.37, 22.05], [6.1, 1.79, 22.21], [6.05, 6.99, 22.22], [4.49, 4.33, 22.14], [3.07, 1.87, 22.11], [12.07, 6.96, 22.11], [10.45, 4.49, 22.0], [9.12, 1.79, 22.11], [1.76, 1.58, 24.41], [8.51, 3.01, 24.38], [6.4, 1.42, 0.06], [4.11, 2.88, 24.4], [4.08, 5.66, 24.41], [10.72, 6.9, 24.38], [8.62, 5.54, 24.27], [6.46, 6.65, 0.06], [5.28, 6.03, 2.08], [9.82, 6.02, 2.03], [3.05, 2.1, 2.05], [7.57, 2.13, 2.06], [6.44, 4.09, 4.29], [10.95, 4.09, 4.29], [4.19, 0.16, 4.31], [8.7, 0.17, 4.29], [7.58, 2.14, 6.55], [3.07, 2.16, 6.51], [9.81, 6.06, 6.52], [5.3, 6.07, 6.55], [8.72, 0.19, 8.77], [4.2, 0.22, 8.78], [10.97, 4.13, 8.79], [6.44, 4.12, 8.78], [5.37, 6.08, 11.05], [9.75, 6.04, 11.03], [3.12, 2.32, 11.06], [7.59, 2.14, 10.98], [9.06, 7.0, 13.61], [7.48, 4.42, 13.41], [5.99, 1.81, 13.51], [5.93, 7.0, 13.68], [4.42, 4.34, 13.49], [3.02, 1.64, 13.61], [11.88, 6.84, 13.55], [10.58, 4.32, 13.53], [9.04, 1.94, 13.65], [7.51, 7.82, 15.06], [6.0, 5.24, 14.97], [4.5, 2.63, 14.99], [4.52, 7.87, 15.1], [3.02, 5.23, 15.0], [1.54, 2.63, 15.04], [10.53, 7.86, 15.02], [9.02, 5.25, 14.96], [7.52, 2.64, 14.98], [9.03, 6.99, 16.42], [7.52, 4.38, 16.37], [6.03, 1.77, 16.4], [6.01, 6.99, 16.45], [4.52, 4.37, 16.39], [3.02, 1.76, 16.43], [12.05, 7.0, 16.41], [10.54, 4.38, 16.39], [9.05, 1.76, 16.44], [7.52, 7.87, 17.86], [6.02, 5.25, 17.84], [4.54, 2.64, 17.84], [4.52, 7.87, 17.86], [3.02, 5.26, 17.82], [1.52, 2.65, 17.84], [10.54, 7.88, 17.84], [9.03, 5.25, 17.81], [7.53, 2.65, 17.83], [9.03, 7.02, 19.24], [7.53, 4.4, 19.23], [6.05, 1.78, 19.27], [6.03, 7.01, 19.3], [4.53, 4.4, 19.26], [3.03, 1.78, 19.27], [12.05, 7.0, 19.26], [10.54, 4.4, 19.23], [9.06, 1.78, 19.27], [7.57, 7.35, 2.12], [0.78, 0.81, 2.04], [12.06, 7.34, 2.05], [5.27, 0.79, 2.12], [5.3, 3.43, 2.04], [3.04, 4.72, 2.02], [9.84, 3.42, 2.0], [7.56, 4.72, 2.03], [8.7, 5.39, 4.28], [6.41, 6.69, 4.31], [4.17, 5.4, 4.32], [10.93, 6.68, 4.28], [6.46, 1.49, 4.32], [4.17, 2.78, 4.27], [1.93, 1.49, 4.28], [8.69, 2.78, 4.3], [9.84, 3.46, 6.55], [7.55, 4.74, 6.54], [5.32, 3.46, 6.53], [3.04, 4.75, 6.55], [12.1, 7.38, 6.52], [5.3, 0.84, 6.57], [7.57, 7.38, 6.55], [0.78, 0.83, 6.51], [2.01, 1.6, 8.64], [8.7, 2.82, 8.82], [6.44, 1.51, 8.8], [4.21, 2.83, 8.85], [4.19, 5.42, 8.84], [10.89, 6.68, 8.66], [8.71, 5.44, 8.77], [6.45, 6.71, 8.79], [7.57, 7.34, 11.52], [-0.24, 0.22, 12.09], [11.73, 7.39, 10.71], [5.21, 0.77, 11.25], [5.47, 3.45, 11.19], [2.98, 4.86, 11.24], [9.77, 3.43, 11.19], [7.57, 4.8, 10.85], [1.28, 0.81, 10.64]]}, "run_times": ["search for forms and paths on the learned potential PET-MAD (136 atoms): 2,994 s on 16 vCPUs (AMD EPYC).", "r²SCAN relaxations of forms, paths and saddles in the DFT code, 45 runs (82 to 136 atoms): 266 to 11,536 s each on 8 vCPUs (AMD EPYC, Intel Xeon).", "search for forms and paths on the learned potential PET-MAD, 14 runs (82 to 136 atoms): 3 to 2,125 s each on 8 vCPUs (AMD EPYC, Intel Xeon).", "r²SCAN single point, with a search for lower electronic states, in the DFT code, 10 runs (136 atoms): 497 to 1,091 s each on 16 vCPUs (AMD EPYC, Intel Xeon).", "PBEsol stresses of the perfect crystal, for its lattice, in the DFT code (3 atoms): 20 s on 16 vCPUs (AMD EPYC).", "PBEsol single point, with a search for lower electronic states, in the DFT code, 5 runs (136 to 433 atoms): 20 to 35 s each on one H100.", "RPBE stresses of the perfect crystal, for its lattice, in the DFT code (3 atoms): 19 s on 16 vCPUs (AMD EPYC).", "RPBE single point, with a search for lower electronic states, in the DFT code, 5 runs (136 to 433 atoms): 19 to 32 s each on one H100.", "r²SCAN single point, with a search for lower electronic states, in the DFT code (135 atoms): 53 s on one H200.", "PBEsol single point, with a search for lower electronic states, in the DFT code (135 atoms): 27 s on one H200.", "RPBE single point, with a search for lower electronic states, in the DFT code (135 atoms): 31 s on one H200.", "r²SCAN single point, with a search for lower electronic states, in the DFT code, 5 runs (81 to 82 atoms): 231 to 434 s each on 8 vCPUs (AMD EPYC, Intel Xeon).", "PBEsol single point, with a search for lower electronic states, in the DFT code, 5 runs (81 to 82 atoms): 78 to 184 s each on 8 vCPUs (AMD EPYC, Intel Xeon).", "RPBE single point, with a search for lower electronic states, in the DFT code, 5 runs (81 to 82 atoms): 99 to 190 s each on 8 vCPUs (AMD EPYC).", "r²SCAN relaxation (82 atoms): 74 s on 8 vCPUs (AMD EPYC).", "rev-vdW-DF2 stresses of the perfect crystal, for its lattice, in the DFT code (3 atoms): 36 s on 16 vCPUs (Intel Xeon).", "rev-vdW-DF2 single point, with a search for lower electronic states, in the DFT code, 2 runs (81 to 82 atoms): 112 to 113 s each on 8 vCPUs (AMD EPYC).", "r²SCAN relaxation (433 atoms): 16 s on one H100.", "r²SCAN single point, with a search for lower electronic states, in the DFT code, 2 runs (432 to 433 atoms): 57 to 69 s each on one H100.", "rev-vdW-DF2 single point, with a search for lower electronic states, in the DFT code, 2 runs (432 to 433 atoms): 23 to 34 s each on one H100."]}